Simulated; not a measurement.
{"formula": "La4Cu2Sn5", "space_group": "C2/m", "property": "orbital make-up of the electronic states", "method": {"name": "r²SCAN, with Löwdin's projections of the states", "program": "our DFT code", "known_error": "In our tests on 61 crystals, our DFT code and VASP agreed within 0.05 eV on a centre and 1 point on a share nine times in ten, but another choice of orbitals often changes a share by 10 to 60% of itself, and typically moves a centre by 0.1 eV, or by 0.3 for an early metal's d and 0.7 for a metal's p."}, "notes": ["Our DFT code projects the states on free atoms' orbitals, made orthogonal by Löwdin's method, and our own script averages over energy, so counts and shares are approximate.", "A shell's centre is the mean energy of the middle 80% of its filled states, over all its element's atoms, and its marks are the means around their 10% and 90% points. Its count includes its share of the bonds, so a formally empty shell has one too.", "Energies are from the Fermi level, and states are counted down to −12 eV, or −17 for La 5d, Sn 5s and Sn 5p. A shell may have gaps between its marks, so its centre is a mean and needn't be a level. Weight in a distant band can pull a mark far out, and the centre too.", "Densities of states are of both spins, and are converged to about 5%, except beside narrow peaks and in dips. Those at the Fermi level are averaged over about 0.1 eV, so beside a steep edge they take in its tail.", "The rest of the states lies in shells that aren't named, such as most elements' outer s, or in no orbital, as between the atoms. Most metals' empty p shells aren't projected on, so their neighbours' counts and shares take in part of that weight.", "The d shell of La is wide enough to take in part of the neighbours' states, so its weight in the filled states and at the Fermi level can be too high.", "The f shell of La is empty in the free atom, so its count is mixed in from other states, and its weight in the filled states and at the Fermi level depends much on the projection.", "These states are calculated without spin–orbit coupling, which would split Sn 5p."], "structure": {"cell": {"a": 14.793, "b": 4.674, "c": 11.231, "beta": 130.16}, "sites": [["La", "4i", 0.065, 0, 0.7247], ["La", "4i", 0.3329, 0, 0.7143], ["Cu", "4i", 0.2351, 0, 0.1399], ["Sn", "2a", 0, 0, 0], ["Sn", "4i", 0.3541, 0, 0.0224], ["Sn", "4i", 0.3762, 0, 0.4478]], "relaxed_in": "r²SCAN", "starting_structure": "a guess, made by putting other elements into another crystal's structure, and relaxing or resizing it with learned potentials"}, "values": {"filled_shells": {"La 5d": {"electrons_per_atom": 2.2, "centre_eV": -2.24, "lower_mark_eV": -6.7, "upper_mark_eV": -0.5}, "La 4f": {"electrons_per_atom": 0.1, "centre_eV": -1.57, "lower_mark_eV": -4.5, "upper_mark_eV": -0.3}, "Cu 3d": {"electrons_per_atom": 9.7, "centre_eV": -3.37, "lower_mark_eV": -3.9, "upper_mark_eV": -2.5}, "Sn 5s": {"electrons_per_atom": 1.4, "centre_eV": -7.47, "lower_mark_eV": -9.0, "upper_mark_eV": -3.9}, "Sn 5p": {"electrons_per_atom": 2.8, "centre_eV": -2.39, "lower_mark_eV": -5.2, "upper_mark_eV": -0.9}}, "states_at_the_fermi_level_per_eV_per_atom": 0.36, "mean_states_per_eV_per_atom_in_ranges_from_the_fermi_level": {"−1.5 to 0 eV": 0.55, "−0.3 to 0 eV": 0.25, "0 to 0.3 eV": 0.69, "0 to 1.5 eV": 0.77}, "shares_at_the_fermi_level_percent": {"La 5d": 55, "Sn 5p": 25, "La 4f": 6, "Sn 5s": 4, "Cu 3d": 3, "the rest": 7}, "states_at_the_fermi_level_per_eV_per_atom_of_its_element": {"La 5d": 0.54, "La 4f": 0.061, "Cu 3d": 0.068, "Sn 5s": 0.029, "Sn 5p": 0.2}}, "ground_state": {"method": "r²SCAN", "program": "our DFT code", "energy_above_hull_meV_per_atom": 5, "magnetic_order": "none"}, "notes_on_the_results": {"notes": ["Within 1.5 eV of the Fermi level the density of states, per eV and atom and averaged over about 0.1 eV, is highest (1.77) at the upper end of that range. Within 1.5 eV of the Fermi level it is lowest (0.25) at −0.15 eV."]}, "run_times": {"this_property": ["Our DFT code, r²SCAN single point with density of states (11 atoms, 8×8×8 k-mesh, 15×15×15 k-mesh for the density of states): 2.9 min on 16 vCPUs (AMD EPYC)."]}}